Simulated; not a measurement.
{"material": "Fd-3m Ca₂Ta₂O₇(110) on C2/m SrBi₂O₄(100)", "family": "junctions of semiconductors and insulators", "design": {"substrate": "SrBi2O4", "film": "Ca2Ta2O7", "fit": 1}, "method": "One abrupt interface between two stoichiometric slabs in vacuum, at 0 K, with the film strained to the substrate. Indices are on the axes of each space group's standard setting. Each crystal was relaxed beforehand in r²SCAN+rVV10 in VASP. The learned potential PET-MAD ranked its faces and endings, and with D3 chose the arrangement, and but for magnetic metals and some other magnets set the film's thinning and inner displacements and each slab's far face, which DFT holds as they are. r²SCAN+rVV10 in our DFT code (PAW, 480 eV, dipole correction) relaxed up to 6 Å on each side of the interface, and the same atoms of each slab alone, for up to three pairs of endings. The values are those of the pair with the highest work of separation less the cost of its two cuts, which is the potential's less what the bare slabs gain in DFT. Band edges are those of the unstrained bulk crystals in HSE06, plus any spin–orbit shift from r²SCAN in VASP, lined up by the atoms' potentials in each slab's middle, and followed to the interface along any field there.", "check_against_measurements": {"summary": "The valence offsets were compared with published measurements on 103 pairs, whatever face was measured, and the conduction offsets on 40, many of them derived from measured gaps. They were 0.91 and 0.93 eV off (root mean square). Half of the valence offsets were within 0.38 eV, but 19 missed by over 1 eV, and the worst by 3.9 eV. Sorted afterwards, those with a face that is said to be made neutral by a partly filled plane, or with a warning of a field, did no better than predicting no change, and those with a gap of over 6 eV were about 1.2 eV off. The work and the dipole are unchecked. About a fifth of the library was added after this comparison: most of its magnets, ordered alloys and semimetals, every crystal of over 24 atoms, and those with Pr, Nd or a noble gas.", "properties": {"valence offset": {"bar": "missed, with a mean error in a change of 0.92 eV, against a bar of 0.35 and 1.76 for predicting no change", "least_change_taken_as_resolved": "0.95 eV"}, "conduction offset": {"bar": "missed, with a mean error in a change of 0.70 eV, against a bar of 0.35 and 1.42 for predicting no change", "least_change_taken_as_resolved": "0.95 eV"}}}, "known_limit": "Our DFT code often warns that a k-mesh, which is shifted off Γ, lacks the crystal's symmetry. For 107 bulk crystals with that warning, the HSE06 gaps were within 0.1 eV of VASP's. Its effect on the slabs is untested.", "warnings": ["Nothing tests how far the two crystals would react in time, or whether this interface could be grown. Other faces, endings or oxygen contents can give very different values."], "caution": "Some of these results are doubtful; see the notes after them.", "substrate": {"formula": "SrBi2O4", "space_group": "C2/m", "lattice_lengths_A": [19.207, 4.337, 6.036], "face": "(100)", "cells_in_the_ending": 1, "outer_planes_before_relaxing": "BiO₂, Bi at 0.4 Å, O at 1.9 Å, O at 2.5 Å", "on_the_relaxed_bare_face": "each element's outermost atom lies at a depth of 0.0 Å for Bi, 0.3 Å for O and 3.1 Å for Sr", "hse06_gap_eV": 3.53, "r2scan_rvv10_gap_without_spin_orbit_coupling_eV": 2.99, "spin_orbit_coupling_included": true, "bare_ionisation_energy_eV": 5.39, "bare_electron_affinity_eV": 1.85}, "film": {"formula": "Ca2Ta2O7", "space_group": "Fd-3m", "lattice_lengths_A": [10.412, 10.412, 10.412], "face": "(110)", "cells_in_the_ending": 1, "outer_planes_before_relaxing": "O₂, CaTa at 0.4 Å, O₂ at 0.8 Å, Ca₂Ta₂O₆ at 2.3 Å (the cut goes through a plane of O₄, and leaves it partly filled, with O₂)", "on_the_relaxed_bare_face": "each element's outermost atom lies at a depth of 0.0 Å for O, 0.5 Å for Ta and 0.6 Å for Ca", "note": "The lattice lengths are the unstrained crystal's, and the bare levels the strained film's.", "hse06_gap_eV": 3.71, "r2scan_rvv10_gap_without_spin_orbit_coupling_eV": 2.78, "spin_orbit_coupling_included": true, "bare_ionisation_energy_eV": 6.2, "bare_electron_affinity_eV": 2.49}, "fit": "1 cell of Ca₂Ta₂O₇(110) on 3 of SrBi₂O₄(100), with [1-10] along [011], in 78.5 Å² and 194 atoms; the film is strained by +2.0% and +0.4% in the plane and −0.6% along its normal", "values": {"valence_offset_eV": 0.75, "conduction_offset_eV": 0.93, "work_of_separation_J_per_m2": 0.54, "shortest_distance_across_A": 1.96, "interface_dipole_eV": 1.56, "alignment": "staggered (type II), with the lower conduction edge in SrBi₂O₄ and the higher valence edge in Ca₂Ta₂O₇"}, "standard_errors": {}, "definitions": {"valence_offset_eV": "The film's valence edge less the substrate's.", "conduction_offset_eV": "The film's conduction edge less the substrate's.", "work_of_separation_J_per_m2": "The energy to part the interface into two relaxed slabs, with the film still strained.", "shortest_distance_across_A": "The shortest distance between an atom of the substrate and one of the film.", "interface_dipole_eV": "How far joining raises the film's levels against the substrate's, from where a common vacuum level puts them."}, "search": ["the learned potential PET-MAD, with D3's dispersion, relaxed 32 placings, and has a work of separation of 0.56 J/m² for this one", "SrBi₂O₄ ends, before relaxing and in one cell of its face, in BiO₂, Bi at 0.4 Å, O at 1.9 Å, O at 2.5 Å", "Ca₂Ta₂O₇ ends, before relaxing and in one cell of its face, in O₂, CaTa at 0.4 Å, O₂ at 0.8 Å, Ca₂Ta₂O₆ at 2.3 Å (the cut goes through a plane of O₄, and leaves it partly filled, with O₂)"], "other_endings": [], "bonding": "shortest distance across 1.96 Å (Ta–O, the film's atom first); contacts within 1.17 times their covalent radii and 0.7 Å of both atoms' shortest: Ta–O 1.3 per nm² at 1.96 Å, O–Bi 1.3 per nm² at 2.44 Å, Ca–O 1.3 per nm² at 2.66 Å", "structure": {"cell_A": [[4.337, 6.036, 0.0], [-8.675, 6.036, 0.0], [0.0, 0.0, 50.4]], "symbols": "Bi O O Bi O O Sr Sr O O Bi O O Bi Bi O O Bi O O Sr Sr O O Bi O O Bi Bi O O Bi O O Sr Sr O O Bi O O Bi Bi O O Bi O O Sr Sr O O Bi O O Bi Bi O O Bi O O Sr Sr O O Bi O O Bi Bi O O Bi O O Sr Sr O O Bi O O Bi O O Ca Ta O O Ca Ca Ta Ta O O O O O O O O O O Ca Ca Ta Ta O O O O Ca Ca Ta Ta O O O O O O O O O O Ca Ca Ta Ta O O O O Ca Ca Ta Ta O O O O O O O O O O Ca Ca Ta Ta O O O O Ca Ca Ta Ta O O O O O O O O O O Ca Ca Ta Ta O O O O Ca Ca Ta Ta O O O O O O O O Ca Ta O O", "substrate_atoms": 84, "positions_from_the_learned_potential_A": [[-2.17, 9.14, 6.52], [-4.33, 9.77, 6.82], [-6.5, 5.21, 6.86], [-4.34, 11.93, 6.95], [-2.17, 8.42, 8.41], [-4.34, 5.84, 8.96], [-4.34, 9.46, 9.58], [-2.17, 6.59, 10.1], [-2.17, 10.22, 10.73], [-4.34, 7.63, 11.27], [-2.17, 10.15, 12.74], [-4.34, 10.83, 12.89], [-2.17, 6.28, 12.9], [-0.0, 6.93, 13.18], [-4.34, 9.82, 16.07], [-2.17, 10.47, 16.36], [-4.34, 11.95, 16.36], [-2.17, 6.6, 16.51], [-4.34, 3.08, 17.99], [-2.16, 6.52, 18.52], [-2.17, 10.16, 19.11], [-4.31, 7.26, 19.66], [-4.34, 10.93, 20.32], [-2.1, 8.35, 20.84], [-4.47, 4.61, 22.2], [-6.5, 5.5, 22.31], [-4.12, 6.77, 22.36], [-2.32, 7.87, 22.84], [2.17, 3.1, 6.52], [0.0, 3.73, 6.82], [2.17, 5.21, 6.86], [-0.0, 5.89, 6.95], [-6.5, 8.42, 8.41], [-4.34, 11.88, 8.96], [0.0, 3.43, 9.58], [-6.5, 6.59, 10.1], [2.17, 4.19, 10.73], [0.0, 1.6, 11.27], [2.17, 4.11, 12.74], [0.0, 4.8, 12.89], [-6.51, 6.28, 12.9], [-4.34, 6.93, 13.18], [0.0, 3.79, 16.07], [2.17, 4.43, 16.36], [0.0, 5.92, 16.36], [-6.51, 6.6, 16.51], [-4.34, 9.12, 17.99], [-6.52, 6.54, 18.53], [2.16, 4.12, 19.18], [-0.0, 1.25, 19.65], [-0.15, 4.92, 20.45], [-6.42, 8.35, 20.91], [-4.38, 10.92, 22.33], [2.17, 5.59, 22.3], [0.04, 1.04, 22.49], [-6.43, 7.57, 22.78], [-2.17, 3.1, 6.52], [-4.33, 3.73, 6.82], [-2.17, 5.21, 6.86], [-4.34, 5.89, 6.95], [-2.17, 2.38, 8.41], [0.0, 5.84, 8.96], [-4.34, 3.43, 9.58], [2.17, 6.59, 10.1], [-2.17, 4.19, 10.73], [0.0, 7.63, 11.27], [-2.17, 4.11, 12.74], [-4.34, 4.8, 12.89], [2.17, 6.28, 12.9], [-0.0, 0.89, 13.18], [-4.34, 3.79, 16.07], [-2.17, 4.43, 16.36], [-4.34, 5.92, 16.36], [2.17, 6.6, 16.51], [-0.0, 3.08, 17.99], [2.17, 6.5, 18.52], [-2.17, 4.1, 19.12], [-0.03, 7.27, 19.66], [-4.29, 4.88, 20.19], [-2.24, 2.25, 20.78], [0.1, 4.75, 22.46], [-2.14, 4.47, 23.15], [-0.33, 6.88, 22.85], [-2.1, 1.67, 22.72], [-4.15, 3.97, 43.78], [-2.41, 6.42, 43.88], [-0.3, 7.57, 43.29], [-2.51, 4.67, 43.33], [-0.38, 4.94, 43.01], [-1.9, 2.66, 43.08], [-3.53, 7.69, 41.66], [-5.74, 4.6, 41.69], [0.65, 4.66, 41.46], [-1.41, 1.76, 41.5], [-1.27, 8.31, 41.56], [-5.44, 6.72, 41.36], [0.31, 2.74, 41.51], [1.54, 6.43, 41.82], [-2.93, 5.03, 41.53], [-3.79, 10.1, 41.57], [-0.52, 5.11, 40.09], [2.24, 4.21, 40.39], [-0.43, 0.47, 40.41], [-2.23, 2.71, 40.13], [-6.75, 7.63, 39.85], [-0.41, 7.73, 39.6], [-2.56, 4.71, 39.66], [-4.52, 10.62, 39.97], [-4.35, 4.19, 39.32], [-7.01, 5.04, 39.3], [-4.35, 8.75, 39.31], [-2.66, 6.57, 39.32], [-1.38, 1.64, 37.92], [0.79, 4.66, 37.92], [-5.72, 4.66, 37.92], [-3.55, 7.68, 37.92], [0.77, 2.39, 37.92], [0.8, 6.93, 37.92], [-1.89, 8.78, 37.92], [-5.21, 6.58, 37.92], [3.45, 5.08, 37.92], [-1.88, 4.24, 37.92], [-7.06, 5.06, 36.51], [-4.37, 4.26, 36.52], [-2.72, 6.57, 36.51], [-4.38, 8.78, 36.51], [-0.3, 7.68, 36.09], [-6.8, 7.67, 36.09], [-4.64, 10.7, 36.09], [-2.47, 4.66, 36.09], [2.13, 4.25, 35.66], [-0.56, 5.06, 35.67], [-2.21, 2.75, 35.67], [-0.56, 0.54, 35.67], [-3.55, 7.68, 34.26], [-5.72, 4.66, 34.26], [0.78, 4.66, 34.26], [-1.38, 1.64, 34.26], [-1.4, 8.43, 34.26], [-5.7, 6.93, 34.26], [0.28, 2.74, 34.26], [1.29, 6.58, 34.26], [-3.05, 5.08, 34.26], [-4.05, 10.28, 34.26], [-0.56, 5.06, 32.85], [2.13, 4.26, 32.86], [-0.56, 0.54, 32.85], [-2.21, 2.75, 32.85], [-6.8, 7.68, 32.43], [-0.3, 7.67, 32.43], [-2.47, 4.66, 32.43], [-4.63, 10.69, 32.43], [-4.37, 4.25, 32.0], [-7.06, 5.06, 32.01], [-4.38, 8.78, 32.01], [-2.72, 6.57, 32.01], [-1.3, 1.53, 30.67], [0.9, 4.62, 30.68], [-5.78, 4.67, 30.63], [-3.59, 7.7, 30.63], [0.84, 2.35, 30.56], [0.87, 6.88, 30.68], [-1.86, 8.76, 30.64], [-5.18, 6.55, 30.63], [3.53, 5.03, 30.58], [-1.82, 4.21, 30.63], [-7.01, 5.04, 29.2], [-4.36, 4.21, 29.23], [-2.67, 6.57, 29.23], [-4.34, 8.74, 29.2], [-0.37, 7.71, 29.02], [-6.74, 7.63, 28.62], [-4.48, 10.59, 28.48], [-2.56, 4.71, 28.88], [2.28, 4.16, 28.07], [-0.45, 5.11, 28.5], [-2.23, 2.64, 28.51], [-0.42, 0.44, 28.1], [-3.42, 7.61, 26.97], [-5.63, 4.57, 26.9], [0.64, 4.64, 27.09], [-1.43, 1.77, 27.09], [-1.19, 8.3, 27.07], [-5.41, 6.73, 27.14], [0.28, 2.73, 26.97], [1.56, 6.4, 26.72], [-2.79, 4.91, 27.04], [-3.73, 10.08, 26.91], [-0.38, 4.99, 25.53], [-2.05, 2.67, 25.53], [-0.16, 7.5, 25.39], [-2.51, 4.7, 25.04], [-4.29, 4.15, 24.89], [-2.53, 6.59, 24.95]], "relaxed_positions_A": [[-2.17, 9.14, 6.52], [-4.33, 9.77, 6.82], [-6.5, 5.21, 6.86], [-4.34, 11.93, 6.95], [-2.17, 8.42, 8.41], [-4.34, 5.84, 8.96], [-4.34, 9.46, 9.58], [-2.17, 6.59, 10.1], [-2.17, 10.22, 10.73], [-4.34, 7.63, 11.27], [-2.17, 10.15, 12.74], [-4.34, 10.83, 12.89], [-2.17, 6.28, 12.9], [0.0, 6.93, 13.18], [-4.34, 9.82, 16.07], [-2.17, 10.47, 16.36], [-4.34, 11.95, 16.36], [-2.17, 6.6, 16.51], [-4.34, 3.08, 17.99], [-2.15, 6.52, 18.51], [-2.16, 10.17, 19.12], [-4.3, 7.27, 19.68], [-4.34, 10.93, 20.28], [-2.12, 8.35, 20.84], [-4.44, 4.6, 22.19], [-6.5, 5.48, 22.25], [-4.11, 6.76, 22.36], [-2.32, 7.86, 22.85], [2.17, 3.1, 6.52], [0.0, 3.73, 6.82], [2.17, 5.21, 6.86], [-0.0, 5.89, 6.95], [-6.5, 8.42, 8.41], [-4.34, 11.88, 8.96], [0.0, 3.43, 9.58], [-6.5, 6.59, 10.1], [2.17, 4.19, 10.73], [0.0, 1.6, 11.27], [2.17, 4.11, 12.74], [0.0, 4.8, 12.89], [-6.51, 6.28, 12.9], [-4.34, 6.93, 13.18], [0.0, 3.79, 16.07], [2.17, 4.43, 16.36], [0.0, 5.92, 16.36], [-6.51, 6.6, 16.51], [-4.34, 9.12, 17.99], [-6.52, 6.56, 18.53], [2.16, 4.13, 19.19], [-0.01, 1.25, 19.67], [-0.14, 4.89, 20.44], [-6.39, 8.37, 20.95], [-4.39, 10.9, 22.28], [2.17, 5.58, 22.23], [0.05, 1.03, 22.46], [-6.42, 7.52, 22.8], [-2.17, 3.1, 6.52], [-4.33, 3.73, 6.82], [-2.17, 5.21, 6.86], [-4.34, 5.89, 6.95], [-2.17, 2.38, 8.41], [0.0, 5.84, 8.96], [-4.34, 3.43, 9.58], [2.17, 6.59, 10.1], [-2.17, 4.19, 10.73], [0.0, 7.63, 11.27], [-2.17, 4.11, 12.74], [-4.34, 4.8, 12.89], [2.17, 6.28, 12.9], [0.0, 0.89, 13.18], [-4.34, 3.79, 16.07], [-2.17, 4.43, 16.36], [-4.34, 5.92, 16.36], [2.17, 6.6, 16.51], [0.0, 3.08, 17.99], [2.16, 6.51, 18.52], [-2.18, 4.1, 19.11], [-0.04, 7.26, 19.69], [-4.28, 4.88, 20.18], [-2.24, 2.25, 20.8], [0.09, 4.74, 22.45], [-2.14, 4.45, 23.13], [-0.33, 6.86, 22.81], [-2.11, 1.64, 22.72], [-4.14, 3.97, 43.78], [-2.4, 6.42, 43.87], [-0.29, 7.57, 43.28], [-2.5, 4.67, 43.32], [-0.37, 4.94, 43.01], [-1.89, 2.66, 43.08], [-3.52, 7.69, 41.65], [-5.73, 4.61, 41.68], [0.66, 4.66, 41.45], [-1.4, 1.76, 41.49], [-1.26, 8.31, 41.55], [-5.43, 6.72, 41.36], [0.32, 2.75, 41.5], [1.55, 6.43, 41.82], [-2.92, 5.03, 41.53], [-3.78, 10.11, 41.57], [-0.5, 5.12, 40.08], [2.25, 4.21, 40.38], [-0.42, 0.47, 40.4], [-2.22, 2.71, 40.13], [-6.74, 7.64, 39.84], [-0.4, 7.73, 39.6], [-2.55, 4.71, 39.66], [-4.51, 10.62, 39.97], [-4.34, 4.19, 39.32], [-7.0, 5.04, 39.3], [-4.33, 8.75, 39.3], [-2.65, 6.57, 39.32], [-1.37, 1.65, 37.91], [0.8, 4.66, 37.91], [-5.71, 4.66, 37.91], [-3.54, 7.68, 37.91], [0.78, 2.4, 37.91], [0.81, 6.93, 37.91], [-1.88, 8.78, 37.91], [-5.2, 6.58, 37.92], [3.46, 5.08, 37.92], [-1.87, 4.24, 37.91], [-7.05, 5.07, 36.51], [-4.36, 4.26, 36.51], [-2.71, 6.58, 36.5], [-4.37, 8.79, 36.51], [-0.29, 7.68, 36.09], [-6.79, 7.68, 36.09], [-4.63, 10.7, 36.08], [-2.45, 4.66, 36.09], [2.14, 4.26, 35.66], [-0.55, 5.06, 35.66], [-2.2, 2.75, 35.66], [-0.54, 0.54, 35.66], [-3.54, 7.68, 34.25], [-5.7, 4.66, 34.25], [0.8, 4.66, 34.26], [-1.37, 1.65, 34.25], [-1.38, 8.43, 34.26], [-5.69, 6.93, 34.25], [0.29, 2.75, 34.25], [1.31, 6.58, 34.26], [-3.04, 5.08, 34.26], [-4.04, 10.28, 34.25], [-0.55, 5.07, 32.85], [2.14, 4.26, 32.85], [-0.54, 0.54, 32.84], [-2.2, 2.75, 32.85], [-6.79, 7.68, 32.43], [-0.29, 7.68, 32.43], [-2.46, 4.66, 32.42], [-4.62, 10.7, 32.43], [-4.36, 4.26, 32.0], [-7.05, 5.06, 32.0], [-4.37, 8.79, 32.0], [-2.71, 6.58, 32.0], [-1.29, 1.54, 30.67], [0.92, 4.62, 30.68], [-5.76, 4.68, 30.63], [-3.57, 7.71, 30.63], [0.84, 2.36, 30.55], [0.87, 6.89, 30.67], [-1.86, 8.77, 30.63], [-5.17, 6.56, 30.62], [3.54, 5.03, 30.57], [-1.82, 4.22, 30.62], [-7.0, 5.05, 29.2], [-4.35, 4.23, 29.22], [-2.66, 6.57, 29.22], [-4.33, 8.74, 29.19], [-0.35, 7.72, 29.01], [-6.72, 7.63, 28.62], [-4.47, 10.59, 28.48], [-2.55, 4.71, 28.87], [2.28, 4.17, 28.07], [-0.45, 5.11, 28.48], [-2.22, 2.65, 28.48], [-0.42, 0.45, 28.1], [-3.42, 7.61, 26.98], [-5.61, 4.59, 26.92], [0.66, 4.65, 27.09], [-1.42, 1.77, 27.09], [-1.17, 8.3, 27.07], [-5.42, 6.75, 27.11], [0.29, 2.74, 26.98], [1.56, 6.4, 26.71], [-2.79, 4.93, 27.02], [-3.72, 10.09, 26.9], [-0.36, 4.98, 25.51], [-2.04, 2.68, 25.52], [-0.16, 7.49, 25.39], [-2.51, 4.69, 25.04], [-4.28, 4.17, 24.87], [-2.5, 6.59, 24.92]], "largest_force_eV_per_A": 0.023}, "notes_on_the_results": {"warnings": ["Ca₂Ta₂O₇'s bare levels, and so the dipole, are those of its partly filled plane, and may be far from a real surface's. So may the line-up, where the crystals hardly bond.", "The joined cell has rearranged, moving an atom of O in SrBi₂O₄ by 1.2 Å, and another search could end elsewhere."]}, "run_times": ["structure search with the learned potential PET-MAD and D3 (194 atoms): 598 s on 16 vCPUs (AMD EPYC).", "r²SCAN+rVV10 potentials and edges of a bulk crystal in our DFT code, 2 runs (14 to 22 atoms): 8 to 9 s each on 16 vCPUs (AMD EPYC).", "HSE06 band edges of a bulk crystal in our DFT code (14 atoms): 13 s on 16 vCPUs (AMD EPYC).", "HSE06 band edges of a bulk crystal in our DFT code (22 atoms): 15 s on 60 vCPUs (Intel Xeon).", "r²SCAN+rVV10 relaxation of a slab in our DFT code, 3 runs (84 to 194 atoms): 34 to 358 s each on 16 vCPUs (AMD EPYC, Intel Xeon).", "r²SCAN+rVV10 single point of a slab in our DFT code, 3 runs (84 to 194 atoms): 26 to 214 s each on 16 vCPUs (AMD EPYC, Intel Xeon)."]}